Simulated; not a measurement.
{"formula": "GeSbTe", "space_group": "Pnna", "property": "band gap", "method": {"name": "HSE06, without phonons or spin–orbit coupling, but for the values that name the coupling", "program": "dft", "known_error": "In our tests on 150 semiconductors to which it gave 1 to 4 eV, HSE06 missed the measured gap by 0.3 eV on average, and was up to about 1 eV too narrow in ionic ones."}, "notes": ["HSE06's band edges were sought on its k-mesh, at points where the ground state's bands lie at or near their edges, and where its own levels pointed to a narrower gap. So a place that symmetry doesn't fix is usually taken from those bands, and is only rough.", "The change that spin–orbit coupling makes to the gap is from HSE06 made self-consistent with it.", "In our tests on 16 gaps under 4 eV, HSE06 with the coupling was 0.2 eV narrower than measured on average, and it can be 1 eV narrower in an ionic crystal.", "Coordinates of k are in the reciprocal axes of the conventional cell."], "structure": {"cell": {"a": 5.562, "b": 11.08, "c": 12.623}, "sites": [["Ge", "4c", 0.25, 0, 0.2396], ["Ge", "4d", 0.708, 0.25, 0.25], ["Sb", "8e", 0.0694, 0.5924, 0.8757], ["Te", "8e", 0.0684, 0.653, 0.3924]], "relaxed_in": "r²SCAN+rVV10", "starting_structure": "a guess, made by putting other elements into a known structure and scaling its cell"}, "values": {"band_gap_eV": 1.14, "gap_type": "indirect", "valence_top_at": "near k = (0.28, 0.32, 0.5)", "conduction_bottom_at": "Γ", "least_direct_gap_eV": 1.19, "least_direct_gap_at": "near k = (0.25, 0.38, 0.5)", "band_gap_with_spin_orbit_eV": 1.05, "least_direct_gap_with_spin_orbit_eV": 1.13}, "ground_state": {"method": "r²SCAN+rVV10", "program": "dft", "energy_above_hull_meV_per_atom": 63, "band_gap_eV": 0.81, "band_gap_with_spin_orbit_eV": 0.74, "magnetic_order": "none"}, "run_times": {"this_property": ["HSE06 single point with band energies (24 atoms, 12 k-points, bands at 8 k-points): 61 s on 32 vCPUs (AMD EPYC).", "HSE06 single point with band energies (24 atoms, 6 k-points, bands at 3 k-points): 56 s on 16 vCPUs (AMD EPYC).", "HSE06+SOC single point with band energies (24 atoms, 6 k-points, bands at 3 k-points): 3.3 min on 32 vCPUs (AMD EPYC).", "Together these used 2.5 vCPU-hours."]}}